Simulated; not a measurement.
{"formula": "MgIrIn", "space_group": "P4_2/mmc", "property": "Bader charges", "method": {"name": "r²SCAN, with Bader's analysis of the density", "program": "our DFT code", "known_error": "In our tests on over 100 crystals, our DFT code's and VASP's mean charges of an element differed by 0.01 e in the median, and by about 0.3 e at most, in perchlorates, where our DFT code's match a calculation with all the electrons."}, "notes": ["A Bader charge is not an oxidation state: in a salt it's usually smaller, and in an alloy it also counts how the atoms share the space.", "Our own script averages the atoms' charges, and gives any maximum of the density on a bond between two like atoms of a non-metal or metalloid to those atoms.", "Electrons between the atoms, as in an electride, count as an atom's unless the density has a maximum there.", "The values leave out spin–orbit coupling."], "caution": "The crystal's structure or ground state is in some doubt; see the notes after the results.", "structure": {"cell": {"a": 4.55, "c": 5.913}, "sites": [["Mg", "2c", 0, 0.5, 0], ["Ir", "2e", 0, 0, 0.25], ["In", "2d", 0, 0.5, 0.5]], "relaxed_in": "r²SCAN", "starting_structure": "a guess, made by putting other elements into another crystal's structure, and relaxing or resizing it with learned potentials"}, "values": {"mean_charges_e": {"Mg": 1.57, "Ir": -1.87, "In": 0.3}, "mean_basin_volumes_Å3": {"Mg": 6.7, "Ir": 30.1, "In": 24.5}}, "ground_state": {"method": "r²SCAN", "program": "our DFT code", "energy_above_hull_meV_per_atom": 0, "magnetic_order": "none"}, "notes_on_the_results": {"notes": ["The remaining notes are on the crystal's structure and ground state.", "Learned potentials relaxed some other structures of this formula and put them higher, and DFT didn't calculate them, so one may still be lower."]}, "run_times": {"this_property": ["Our DFT code, r²SCAN single point with Bader charges (6 atoms, 720 k-points): 17 s on 4 vCPUs (AMD EPYC)."]}}